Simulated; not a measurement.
{"formula": "TaWMn4", "space_group": "P-3m1", "property": "magnetocrystalline anisotropy and orbital moments", "method": {"name": "r²SCAN with spin–orbit coupling, in the projected form, by second variation, summed by tetrahedra, without the spins' canting", "program": "dft", "known_error": "On 20 ferromagnetic metals in our tests, given their measured structures and orders, it had the measured easy direction for 16 and the anisotropy constant within a factor of two for 10, but another order can reverse its sign. r²SCAN has no unique form for spins that can tilt. On 60 random magnets with small cells, in the DFT code but with smearing, older PAW data and coarser k-meshes, the spin–orbit part in its multicollinear form, which we trust less, differed from the projected form's by a median of 21%, and had the other sign for 6."}, "notes": ["With so heavy an element, second variation can be a third off a self-consistent result.", "The anisotropy is for 0 K, and includes the dipolar energy. We haven't tested the orbital moments against measurements.", "The remaining notes are on the crystal's structure and ground state.", "A non-collinear magnetic order, of which none was calculated, may be lower.", "r²SCAN can give a metal moments that are too large, or that the real one lacks, and can choose the wrong order."], "caution": "The crystal's structure or ground state is in some doubt; see the notes after the results.", "structure": {"cell": {"a": 4.923, "c": 7.877}, "sites": [["Ta", "2d", "1/3", "2/3", 0.0749], ["W", "2d", "1/3", "2/3", 0.4356], ["Mn", "1a", 0, 0, 0], ["Mn", "1b", 0, 0, 0.5], ["Mn", "6i", 0.1726, 0.8274, 0.7476]], "relaxed_in": "r²SCAN", "starting_structure": "a guess, made by putting other elements into another crystal's structure, and relaxing or resizing it with learned potentials"}, "values": {"anisotropy_constant_MJ_per_m3": 8.31, "anisotropy_energy_meV_per_magnetic_atom": 1.1, "easy_axis": "[−0.13 −0.26 1]", "hard_axis": "a", "direction_is_clear_of_the_k_point_error": true, "orbital_moments_μB": {"spins along [−0.13 −0.26 1]": {"Ta": 0.003, "W": -0.019, "Mn1": -0.009, "Mn2": 0.043, "Mn3": 0.006}, "spins along [0.50 1 0.08]": {"Ta": 0.003, "W": -0.014, "Mn1": -0.024, "Mn2": 0.004, "Mn3": 0.008}}}, "ground_state": {"method": "r²SCAN", "program": "dft", "energy_above_hull_meV_per_atom": 59, "magnetic_order": "antiferromagnetic"}, "notes_on_the_results": {"notes": ["In the calculated order, spins are opposed in 2/3 of the Mn3–Mn3 pairs at 2.37 Å and in all of the Mn2–Mn3 pairs at 2.44 Å. An element's sites are numbered as they come in the structure. The real crystal's pattern can be another.", "Spin–orbit coupling is added to the collinear state by second variation. In r²SCAN the spin moments within atomic spheres are W ±0.07; Mn1 ±2.66; Mn2 ±2.51; Mn3 ±2.76 and ±2.71 μB.", "The easiest direction is [−0.13 −0.26 1]. Spins along [0.50 1 0.08] cost 1.07 meV per magnetic atom more, and along a, the hardest, 1.93. The barrier between the first two is K = 8.31 MJ/m³, to within about 0.29 from the k-points and how they are summed. The order has less symmetry than the crystal, and this is for the domain whose spins are reversed by the shortest step along [110] and kept by that along a.", "In meV per magnetic atom, the energy along [0.50 1 0.08] less that along [−0.13 −0.26 1] is made of +1.02 from spin–orbit coupling in second variation with smearing, +0.07 from removing the smearing and −0.02 from the dipolar fields between the atoms (without a sample's shape). Half the change in each element's spin–orbit energy is Ta +0.36, W +0.27, Mn +0.25. That splits what two elements cause together equally between them, and would add up to the first part if second order were exact.", "Orbital moments are means over a site's atoms, projected on orthogonalised (Löwdin) atomic orbitals, in second variation, and positive where parallel to the atom's spin.", "The dipolar part is summed over the spin density of the run without spin–orbit coupling. It leaves out each atom's field on itself, taking an atom to be all the points that lie nearest to it.", "In its projected form, r²SCAN sees the spin density only along the direction that is being tested, so a tilt of the spins away from that direction has no exchange field. Symmetry lets the spins cant when they lie along some of these directions. The projected form leaves out the energy of that canting, which can exceed the whole anisotropy, and reverse its sign.", "The finest k-mesh has 1,024 points. The directions' energies are summed on it by tetrahedra, which have no smearing but converge more slowly with the k-mesh. The density, the spin and orbital moments and the elements' shares have a Gaussian smearing of 0.1 eV. The PAW data and the cutoff, of 528 eV, are the defaults of the DFT code.", "The remaining notes are on the crystal's structure and ground state.", "In its magnetic order, a distortion strains the crystal by up to 0.8% and shifts atoms by up to 0.06 Å, which is averaged out in the structure that is given."]}, "run_times": {"this_property": ["r²SCAN single point (24 atoms, 128 k-points, spin-polarised): 27 s on 16 vCPUs (Intel Xeon).", "NumPy and SciPy, dipolar sum over the spin density: 6 s on 16 vCPUs (Intel Xeon).", "r²SCAN single point with force-theorem magnetic anisotropy, continued from the converged state (24 atoms, 128 k-points, 1,024-point k-mesh for the non-self-consistent bands, spin-polarised): 17 min on 16 vCPUs (Intel Xeon).", "Together these used 4.8 vCPU-hours."]}}